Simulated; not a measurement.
{"reaction": "ReF6 + SiH2I2 → ReF5I + SiH2FI", "what": "Exchange of ligands in the gas: F on Re changes places with I on the Si of SiH2I2.", "about": "One reaction of two uncharged molecules in the gas. The first is a precursor for atomic layer or chemical vapour deposition, a fragment of one or the product of its earlier exchanges, and the other a co-reactant, etchant, by-product or radical that it may meet. Such reactions run where doses overlap, and are only analogues of those on a surface. The reaction was listed by rule, so the same pair may react faster in another way, and its molecules may never have been made. Each is taken as a monomer, though some, such as BH3 and many of Al's, dimerise. Formulas show which atoms are joined, and no multiple bonds.", "method": {"program": "PySCF 2.15.1, in Gaussian basis sets with density fitting. Elements beyond Kr have scalar-relativistic core potentials, and lighter ones no relativity.", "search": "The learned potential OrbMol-v2 searched each molecule's shapes, conformers and spins. It sought the path from random guesses with the bonds half made, and by drawing the free molecules together, and followed each saddle down on both sides. Isomers of one complex are taken to interconvert freely.", "structures": "The lowest few forms of each molecule and the lowest path's saddles were relaxed in ωB97X-D3(BJ), in def2-TZVP with def2-SVP on C and H. So were that path's intermediates, and the reactants' complex and the deepest one where the potential binds them by over 34 kJ/mol, in one whole spin. That functional also gave the harmonic vibrations (by finite differences), the dipoles, the Mayer bond orders and the Hirshfeld charges, whose free atoms are spherical, spin-restricted Hartree–Fock ones.", "energies": "Single points on those structures in def2-TZVPD, with no counterpoise correction. ωB97M-V is the main method, and each molecule has the spin that is lowest in it. Open shells are unrestricted, and so is a singlet saddle, pair's complex or molecule with a partly filled d shell, where ωB97X-D3(BJ) finds that lower. Those states were tested for stability only in that functional, from which the others start. The d⁰ molecules of Cr, Ru and Os were tested too, unless a doubt says otherwise, but are taken as open shells only where all four functionals prefer that by 8 kJ/mol or more, since exact exchange favours it. Other singlet molecules are restricted and untested. r²SCAN has no exact exchange, and usually puts barriers too low. Spin–orbit coupling is left out, but for the levels of free O, OH and halogen atoms, which are from separate first-order PBE0 runs in our DFT code.", "CCSD(T)": "On restricted Hartree–Fock orbitals with a frozen core, in def2-TZVPP, plus MP2's change on going to def2-QZVPP. It isn't extrapolated to a complete basis. Transition metals' outer s and p shells, and the d shells of Ga to Br and In to I, are correlated in these valence bases with no counterpoise correction, which overbinds their saddles and complexes (by up to 26 kJ/mol, or 39%, in a few tests in MP2).", "thermal_terms": "Ideal gases at 1 bar, of rigid rotors with unscaled harmonic vibrations, each in one conformer. The entropy of modes under about 100 cm⁻¹ is damped by Grimme's formula. All the methods share these terms.", "rates": "Transition-state theory from the free reactants over each saddle, with Eckart's tunnelling. That is in series with their meeting, as hard spheres 5 Å across, and with the products' parting, by detailed balance with such a meeting (or for a single product, with its falling apart at kT/h). They're forward rates, in the limit of high pressure, with any complex in a steady state. An error of 10 kJ/mol changes one eightfold at 300 °C. The shared entropies' error can be tenfold too, and isn't in the spread."}, "known_errors": ["Against measurements on small molecules, ωB97M-V missed three of our five marks. Its reaction enthalpies are off by 7 kJ/mol on average (8%) in 27 cases with no transition metal, which passed, and by 20 (24%) in 14 with one, which missed. Its 16 rates of abstraction are off threefold on average, which passed. Its 12 other rates are off twentyfold, and their changes between like cases by 106%, which missed. The worst are its only two of transition metals: Ti(NMe2)4 with NH3 is ten million times too slow, for no known reason, and Fe(CO)4 with H2, which changes spin, 20,000 times too fast. Its 20 activation energies are off by 7 kJ/mol (42%), which missed. In that order CCSD(T), which lacks that Ti case, is off by 6%, 16%, elevenfold, eightfold and 21%. Four more cases have no calculated rate. Nearly all the rates are of silanes and germanes, and none is of Mo, W, Ru, Rh or Ir, nor of an exchange between centres, a silylation, an addition to an oxo or a transfer of O.", "In 47 random cases with a rate, most of them small, a separate search from other random starts gave one over ten times higher in 1 (2%), by 300,000 times, and over ten times lower in 2.", "DFT refines only the potential's lowest saddle for a stage, unless that fails. "], "molecules": {"ReF6": {"spin": "doublet", "reacting_bonds": ["Re–F 1.82 Å, order 1.07"], "charges_e": ["Re +0.92"], "dipole_D": 0.0, "symmetry_number": 24}, "SiH2I2": {"spin": "singlet", "reacting_bonds": ["Si–I 2.41 Å, order 1.18"], "charges_e": ["Si +0.24"], "dipole_D": 0.84, "symmetry_number": 2}, "ReF5I": {"spin": "doublet", "reacting_bonds": ["Re–I 2.56 Å, order 1.31"], "charges_e": ["Re +0.77"], "dipole_D": 2.5, "symmetry_number": 4}, "SiH2FI": {"spin": "singlet", "reacting_bonds": ["Si–F 1.60 Å, order 1.11"], "charges_e": ["Si +0.39"], "dipole_D": 1.24, "symmetry_number": 1}}, "reaction_enthalpy_at_298_K_kJ_mol": {"ωB97M-V": -36.3, "PW6B95-D3(BJ)": -49.9, "PBE0-D3(BJ)": -40.9, "r²SCAN-D4": -46.1, "CCSD(T)": -59.0, "range": "22.7 kJ/mol, 49% of their mean size", "signs": "agree"}, "of_which_zero_point_kJ_mol": 3.1, "reaction_entropy_at_298_K_J_mol_K": 10.3, "ωB97M-V_reaction_free_energy_at_1_bar_kJ_mol": {"100 °C": -40.3, "200 °C": -41.5, "300 °C": -42.6, "400 °C": -43.7}, "paths": [{"whole_spin": "doublet", "tries": 216, "path": "The lowest found. A lower one may exist.", "stages": [{"saddle_between": "the reactants' complex and the products' complex, by descents in DFT", "imaginary_mode_cm-1": "130i", "enthalpy_over_the_free_reactants_at_298_K_kJ_mol": {"ωB97M-V": 99.4, "PW6B95-D3(BJ)": 83.4, "PBE0-D3(BJ)": 97.6, "r²SCAN-D4": 94.6, "range": "16.0 kJ/mol, 17% of their mean size", "signs": "agree"}, "of_which_zero_point_kJ_mol": 7.0, "entropy_at_298_K_J_mol_K": -179.5, "parting": ["Re–F 2.20 Å, order 0.33", "Si–I 2.67 Å, order 0.64"], "forming": ["Re–I 2.72 Å, order 0.83", "Si–F 1.79 Å, order 0.62"], "charge_on_the_first_reactants_atoms_e": -0.18, "spin_on_them": 1.03, "structure_Å": "Re 0.00 0.00 0.00; F -0.88 1.51 -0.60; F -1.31 0.10 1.30; F -1.81 -0.61 -1.10; F 0.66 -0.21 -1.71; F 1.07 -0.72 1.34; F 1.38 1.19 0.24; I -2.71 -4.56 -1.96; Si -2.19 -2.13 -1.96; H -3.58 -1.66 -2.04; H -1.33 -1.93 -3.13; I -0.30 -2.70 -0.16"}]}], "rates": {"°C": [100, 200, 300, 400], "log10_rate_constant_cm3_per_molecule_and_s": {"ωB97M-V": [-29.8, -26.7, -24.7, -23.3], "PW6B95-D3(BJ)": [-27.5, -25.0, -23.3, -22.1], "PBE0-D3(BJ)": [-29.5, -26.5, -24.6, -23.2], "r²SCAN-D4": [-29.1, -26.2, -24.3, -22.9], "range": [2.3, 1.7, 1.4, 1.2]}, "ωB97M-V_log10_chance_per_collision": [-20.0, -17.1, -15.1, -13.7], "ωB97M-V_limited_at_300_°C_by": "a saddle", "ωB97M-V_tunnelling_factor_at_the_highest_saddle": [1.0, 1.0, 1.0, 1.0]}, "doubts": ["An open 5d shell has strong spin–orbit coupling, which is left out, and can move these energies by tens of kJ/mol."], "run_times": ["search over shapes, conformers and spins, with the learned potential OrbMol-v2, 4 runs (5 to 7 atoms): 8 to 22 s each on 4 vCPUs (AMD EPYC, Intel Xeon).", "ωB97X-D3(BJ) relaxations and vibrations, and single points in four functionals, in PySCF, 2 runs (7 atoms): 1,198 to 3,534 s each on 16 vCPUs (AMD EPYC).", "ωB97X-D3(BJ) relaxations and vibrations, and single points in four functionals, in PySCF, 2 runs (5 atoms): 83 to 118 s each on 4 vCPUs (AMD EPYC, Intel Xeon).", "search for a reaction's path, with the learned potential OrbMol-v2, 2 runs (12 atoms): 308 to 592 s each on 16 vCPUs (AMD EPYC).", "ωB97X-D3(BJ) saddle search and vibrations, and single points in four functionals, in PySCF (12 atoms): 8,406 s on 16 vCPUs (AMD EPYC).", "CCSD(T) in a triple-zeta basis, and MP2 in that and a quadruple-zeta one, in PySCF (7 atoms): 3,675 s on 16 vCPUs (AMD EPYC).", "CCSD(T) in a triple-zeta basis, and MP2 in that and a quadruple-zeta one, in PySCF (5 atoms): 122 s on 8 vCPUs (AMD EPYC).", "CCSD(T) in a triple-zeta basis, and MP2 in that and a quadruple-zeta one, in PySCF (7 atoms): 6,161 s on 32 vCPUs (Intel Xeon).", "CCSD(T) in a triple-zeta basis, and MP2 in that and a quadruple-zeta one, in PySCF (5 atoms): 98 s on 4 vCPUs (AMD EPYC)."]}